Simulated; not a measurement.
{"property": "ideal shear strength", "host": "GeTe", "host_structure": "polar rhombohedral", "load": "shear on (0 -1 1 1) along [1 0 -1 1]", "series": ["Ideal strengths of polar rhombohedral GeTe", "The ideal strength of polar rhombohedral crystals in shear on (0 -1 1 1) along [1 0 -1 1]"], "definition": "The crystal's (0 -1 1 1) planes, whose normal is z, are sheared evenly towards [1 0 -1 1], which is x, with its atoms and the other five stresses relaxed. The ideal strength is the first peak of the true stress against the engineering strain, along a path that keeps the cell's periodicity and the symmetry that the load leaves. It is an upper bound for a crystal with no defects, and real ones usually fail far below it.", "method": "r²SCAN, PBEsol and RPBE each relaxed the crystal and followed its own path, in VASP 6.6.1 (a patched build), in a cell of 2 atoms with 5,832 k-points and Gaussian smearing of 0.1 eV. All values are from plane waves to 600 eV and the PAW datasets Ge_d_GW and Te (but Te_GW in HSE06). Stresses were corrected for the basis's Pulay stress. An optimiser of ours relaxed whatever the load's symmetry leaves free, until what was left should change the stress by about 1% or 0.02 GPa, though a point, even the peak, can be some 6% high where the crystal is about to give way. The highest point was then nudged, within that symmetry, and relaxed again more tightly. A fall of under 2% or 0.03 GPa isn't counted as a peak. The peak is the highest calculated point, so its strain can be off by half a step, and its stress can be about 2% low. HSE06 is a single point at r²SCAN's peak, on 125 k-points. Its stress is the slope of its energy along that path, with r²SCAN's change to the finer mesh added, so it only estimates its own peak. The runs had no spin, and at the highest stress a start from parallel moments found no lower state. r²SCAN's path was tested near its highest stress, and further back if it was unstable there. The test took the phonons by finite displacements (Phonopy), at the 16 wavevectors of a supercell of 32 atoms with 33 k-points, and long waves in every direction from the elastic constants under that stress. It misses instabilities at other wavevectors, and any that has healed by that strain. Wavevectors are in the conventional cell's reciprocal vectors. Gaps are those on the k-mesh. There is no spin–orbit coupling, zero-point motion or temperature.", "known_errors": "On the cases calculated so far, the main method missed its check against published measurements, most of them taken from abstracts or at second hand: a crystal's lowest limit in shear differed from the stress at an indenter's first pop-in by 38% (1.9 GPa) at the median of 22 crystals, and was the higher in 12, and the order was right in 83% of the pairs whose measurements differ by over 30%. In a sample of cases, a finer k-mesh with less smearing moved most peaks by under 1%, but several metals' by up to 7%. Where a curve pauses, the mesh can also decide whether that pause counts as the first peak, and so change the value severalfold. Single points in a second code, our DFT code, on the same structures gave most peak stresses within 2%, and all over 1 GPa within 6%. Where PBEsol's peak was estimated in the same way as HSE06's, as a test, it missed that functional's own by 1% at the median, but by over 10% in a few cases.", "doubts": ["Some of these results are doubtful; see the notes after them."], "peak_stress_GPa": {"r2SCAN": 1.97, "PBEsol": 3.0, "RPBE": 0.92, "HSE06": 2.08}, "agreement": "The methods span 2.08 GPa, or 104% of their mean size.", "strain_at_the_peak_percent": {"r2SCAN": 21.0, "PBEsol": 15.7, "RPBE": 12.2}, "how_the_path_ends": {"r2SCAN, PBEsol and RPBE": "The stress passes through a smooth peak."}, "earlier_instability": "In r²SCAN the path becomes unstable at about 17.7% strain and 1.85 GPa, which is 94% of its highest stress, by a long elastic wave that runs along about (-0.7, -0.4, 0.6) in x, y and z and moves the atoms along (-0.7, -0.2, -0.7). Beyond that the crystal would leave this path. It may fail there, or turn into a less symmetric form that carries more, which wasn't followed.", "peak_stress_over_modulus_under_this_load_r2SCAN": 0.083, "unstrained_crystal": {"space_group": "R3m (160)", "conventional_cell_to_which_the_indices_refer": {"r2SCAN": {"a_ang": 4.19, "c_ang": 11.051, "gamma": 120.0}, "PBEsol": {"a_ang": 4.164, "c_ang": 10.444, "gamma": 120.0}, "RPBE": {"a_ang": 4.261, "c_ang": 11.35, "gamma": 120.0}}, "modulus_under_this_load_from_the_elastic_constants_r2SCAN_GPa": 23.7, "the_same_from_a_parabola_through_the_path's_first_three_points_r2SCAN_GPa": 24.6, "structure_r2SCAN": {"cell_ang": [[4.407, 0.0, 0.0], [2.415, 3.686, 0.0], [2.415, 1.305, 3.447]], "atoms_ang": ["Ge 2.143 1.158 0.800", "Te 7.094 3.833 2.648"]}}, "path_r2SCAN": {"columns": ["strain_percent", "stress_GPa", "energy_meV_per_atom", "volume_change_percent", "strain_along_z_percent", "the_Ge–Te_bond_that_stretches_most_ang", "gap_eV"], "rows": ["0.0 | 0.0 | 0.0 | 0.0 | 0.0 | 3.297 | 0.59", "1.4 | 0.32 | 0.4 | 0.4 | 0.4 | 3.328 | 0.54", "3.5 | 0.73 | 2.4 | 1.2 | 1.0 | 3.381 | 0.46", "7.0 | 1.22 | 8.4 | 2.5 | 2.5 | 3.486 | 0.34", "10.5 | 1.52 | 16.7 | 4.1 | 4.2 | 3.596 | 0.26", "14.0 | 1.7 | 26.2 | 5.7 | 5.9 | 3.708 | 0.18", "17.5 | 1.84 | 36.7 | 7.4 | 7.6 | 3.828 | 0.12", "21.0 | 1.97 | 48.8 | 8.5 | 10.6 | 3.972 | 0.08", "22.8 | 1.93 | 56.1 | 9.0 | 14.0 | 4.072 | 0.15", "24.5 | -0.02 | 52.6 | 20.1 | 42.0 | 4.783 | 0.0"]}, "tests_of_stability_r2SCAN": {"columns": ["strain_percent", "lowest_phonon", "stiffness_of_the_softest_long_wave_GPa"], "rows": ["14.0 | 0.84 THz at q = (0, 0.25, -1) | 1.2", "17.5 | 0.67 THz at q = (0, 0.25, -1) | 0.0", "21.0 | 0.38 THz at q = (0, 0.25, -1) | -0.8"]}, "path_PBEsol_strain_percent_and_stress_GPa": "0.0 0.0; 1.4 0.53; 3.5 1.22; 7.0 2.18; 10.5 2.75; 12.2 2.91; 14.0 2.99; 15.7 3.0; 17.5 2.98; 21.0 2.86", "path_RPBE_strain_percent_and_stress_GPa": "0.0 0.0; 1.4 0.21; 3.5 0.49; 7.0 0.77; 8.8 0.88; 10.5 0.91; 11.1 0.92; 12.2 0.92; 14.0 0.92", "at_the_highest_stress_r2SCAN": {"space_group": "P1 (1)", "stresses_xx_yy_zz_yz_xz_xy_GPa_tension_positive": [0.0, 0.0, 0.02, 0.0, 1.97, -0.01], "bonds_in_the_cell_with_their_lengths_unstrained_and_here_ang": ["1 Ge–Te: 3.30 to 3.97", "1 Ge–Te: 3.30 to 3.72", "1 Ge–Te: 2.82 to 2.97", "1 Ge–Te: 2.82 to 2.76", "1 Ge–Te: 2.82 to 2.74", "1 Ge–Te: 3.30 to 3.11"], "structure": {"cell_ang": [[4.489, 0.0, 0.0], [2.732, 3.548, 0.0], [3.281, 1.341, 3.814]], "atoms_ang": ["Ge 2.375 1.162 0.714", "Te 8.127 3.727 3.099"]}}, "gaps_there_on_HSE06's_mesh_eV": {"HSE06": 0.38, "r2SCAN": 0.22}, "notes_on_the_results": {"doubts": ["HSE06's estimate is rough, since on its coarser k-mesh the same estimate of r²SCAN's own stress is 18% off.", "The functionals peak at very different strains, so they may not fail in the same way."]}, "run_times": ["r²SCAN relaxation of the crystal, in VASP (2 atoms): 570 s on 16 vCPUs (AMD EPYC).", "r²SCAN relaxations along the path, in VASP, 8 runs (2 atoms): 1,222 to 11,176 s each on 16 vCPUs (AMD EPYC).", "r²SCAN single point at the peak, and a trial of moments, in VASP (2 atoms): 2,067 s on 16 vCPUs (AMD EPYC).", "HSE06 single point at the peak, in VASP (2 atoms): 464 s on 32 vCPUs (AMD EPYC).", "r²SCAN single point at the peak, in VASP (2 atoms): 32 s on 16 vCPUs (AMD EPYC).", "r²SCAN phonons and stiffness of the unstrained crystal, in VASP (32 atoms): 3,924 s on 32 vCPUs (AMD EPYC).", "r²SCAN phonons and stiffness of the strained crystal, in VASP, 3 runs (32 atoms): 7,516 to 10,757 s each on 32 vCPUs (AMD EPYC).", "PBEsol relaxation of the crystal, in VASP (2 atoms): 159 s on 16 vCPUs (AMD EPYC).", "PBEsol relaxations along the path, in VASP, 3 runs (2 atoms): 876 to 1,608 s each on 16 vCPUs (AMD EPYC, Intel Xeon).", "RPBE relaxation of the crystal, in VASP (2 atoms): 196 s on 16 vCPUs (AMD EPYC).", "RPBE relaxations along the path, in VASP, 6 runs (2 atoms): 1,320 to 1,917 s each on 16 vCPUs (AMD EPYC, Intel Xeon)."]}